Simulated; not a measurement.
{"material": "F-43m BP(110) on F-43m TbNiSb(110)", "family": "junctions of semiconductors and insulators", "design": {"substrate": "TbNiSb", "film": "BP", "fit": 1}, "method": "One abrupt interface between two stoichiometric slabs in vacuum, at 0 K, with the film strained to the substrate. Indices are on the axes of each space group's standard setting. Each crystal was relaxed beforehand in r²SCAN+rVV10 in VASP. The learned potential PET-MAD ranked its faces and endings, and with D3 chose the arrangement, and but for magnetic metals and some other magnets set the film's thinning and inner displacements and each slab's far face, which DFT holds as they are. r²SCAN+rVV10 in our DFT code (PAW, 480 eV, dipole correction) relaxed up to 6 Å on each side of the interface, and the same atoms of each slab alone, for up to three pairs of endings. The values are those of the pair with the highest work of separation less the cost of its two cuts, which is the potential's less what the bare slabs gain in DFT. Band edges are those of the unstrained bulk crystals in HSE06, plus any spin–orbit shift from r²SCAN in VASP, lined up by the atoms' potentials in each slab's middle, and followed to the interface along any field there.", "check_against_measurements": {"summary": "The valence offsets were compared with published measurements on 103 pairs, whatever face was measured, and the conduction offsets on 40, many of them derived from measured gaps. They were 0.91 and 0.93 eV off (root mean square). Half of the valence offsets were within 0.38 eV, but 19 missed by over 1 eV, and the worst by 3.9 eV. Sorted afterwards, those with a face that is said to be made neutral by a partly filled plane, or with a warning of a field, did no better than predicting no change, and those with a gap of over 6 eV were about 1.2 eV off. The work and the dipole are unchecked. About a fifth of the library was added after this comparison: most of its magnets, ordered alloys and semimetals, every crystal of over 24 atoms, and those with Pr, Nd or a noble gas.", "properties": {"valence offset": {"bar": "missed, with a mean error in a change of 0.92 eV, against a bar of 0.35 and 1.76 for predicting no change", "least_change_taken_as_resolved": "0.95 eV"}, "conduction offset": {"bar": "missed, with a mean error in a change of 0.70 eV, against a bar of 0.35 and 1.42 for predicting no change", "least_change_taken_as_resolved": "0.95 eV"}}}, "known_limit": "Where our DFT code holds a lanthanide's 4f shell in the core, it uses pslibrary's PAW files with an added f projector. That projector was set by agreement with VASP, so a repeat in VASP isn't wholly independent. Our DFT code often warns that a k-mesh, which is shifted off Γ, lacks the crystal's symmetry. For 107 bulk crystals with that warning, the HSE06 gaps were within 0.1 eV of VASP's. Its effect on the slabs is untested.", "warnings": ["The 4f electrons of Tb are held in the core, as for a trivalent atom, by pslibrary's PAW files with an added f projector that was set by agreement with VASP.", "Nothing tests how far the two crystals would react in time, or whether this interface could be grown. Other faces, endings or oxygen contents can give very different values."], "substrate": {"formula": "TbNiSb", "space_group": "F-43m", "lattice_lengths_A": [6.316, 6.316, 6.316], "face": "(110)", "cells_in_the_ending": 1, "outer_planes_before_relaxing": "TbNiSb, TbNiSb at 2.2 Å", "on_the_relaxed_bare_face": "each element's outermost atom lies at a depth of 0.0 Å for Sb, 0.1 Å for Tb and 0.3 Å for Ni", "hse06_gap_eV": 0.45, "r2scan_rvv10_gap_without_spin_orbit_coupling_eV": 0.43, "spin_orbit_coupling_included": true, "bare_ionisation_energy_eV": 3.85, "bare_electron_affinity_eV": 3.4}, "film": {"formula": "BP", "space_group": "F-43m", "lattice_lengths_A": [4.527, 4.527, 4.527], "face": "(110)", "cells_in_the_ending": 1, "outer_planes_before_relaxing": "BP, BP at 1.6 Å", "on_the_relaxed_bare_face": "each element's outermost atom lies at a depth of 0.0 Å for P and 0.5 Å for B", "note": "The lattice lengths are the unstrained crystal's, and the bare levels the strained film's.", "hse06_gap_eV": 1.95, "r2scan_rvv10_gap_without_spin_orbit_coupling_eV": 1.38, "spin_orbit_coupling_included": false, "bare_ionisation_energy_eV": 5.97, "bare_electron_affinity_eV": 4.02}, "fit": "2 cells of BP(110) on 1 of TbNiSb(110), with [001] along [1-10], in 28.2 Å² and 86 atoms; the film is strained by −1.4% and −1.4% in the plane and +0.5% along its normal", "values": {"valence_offset_eV": -0.29, "conduction_offset_eV": 1.22, "work_of_separation_J_per_m2": 2.09, "shortest_distance_across_A": 2.16, "interface_dipole_eV": 1.84, "alignment": "straddling (type I), with the lower conduction edge in TbNiSb and the higher valence edge in TbNiSb"}, "standard_errors": {}, "definitions": {"valence_offset_eV": "The film's valence edge less the substrate's.", "conduction_offset_eV": "The film's conduction edge less the substrate's.", "work_of_separation_J_per_m2": "The energy to part the interface into two relaxed slabs, with the film still strained.", "shortest_distance_across_A": "The shortest distance between an atom of the substrate and one of the film.", "interface_dipole_eV": "How far joining raises the film's levels against the substrate's, from where a common vacuum level puts them."}, "search": ["the learned potential PET-MAD, with D3's dispersion, relaxed 32 placings, and has a work of separation of 2.16 J/m² for this one", "TbNiSb ends, before relaxing and in one cell of its face, in TbNiSb, TbNiSb at 2.2 Å", "BP ends, before relaxing and in one cell of its face, in BP, BP at 1.6 Å", "the potential has no spin, and was given Y in place of Tb"], "other_endings": [], "bonding": "shortest distance across 2.16 Å (P–Ni, the film's atom first); contacts within 1.17 times their covalent radii and 0.7 Å of both atoms' shortest: P–Ni 3.5 per nm² at 2.16 Å, B–Ni 3.5 per nm² at 2.33 Å, B–Sb 3.5 per nm² at 2.49 Å, B–Tb 3.5 per nm² at 2.57 Å, P–Tb 7.1 per nm² at 2.80–3.19 Å", "structure": {"cell_A": [[4.466, 0.0, 0.0], [0.0, 6.316, 0.0], [0.0, 0.0, 57.6]], "symbols": "Tb Ni Sb Tb Ni Sb Tb Ni Sb Tb Ni Sb Tb Ni Sb Tb Ni Sb Tb Ni Sb Tb Ni Sb Tb Ni Sb Tb Ni Sb B P B P B P B P B P B P B P B P B P B P B P B P B P B P B P B P B P B P B P B P B P B P B P B P B P B P B P B P", "substrate_atoms": 30, "positions_from_the_learned_potential_A": [[2.23, 3.2, 7.28], [4.46, 1.51, 7.47], [2.23, 0.06, 7.22], [0.0, 6.31, 9.53], [2.23, 4.71, 9.52], [4.46, 3.17, 9.51], [2.23, 3.16, 11.76], [0.0, 1.58, 11.76], [2.23, 0.0, 11.76], [0.0, 0.0, 13.99], [2.23, 4.74, 13.99], [0.0, 3.16, 13.99], [2.23, 3.16, 16.22], [0.0, 1.58, 16.22], [2.23, 0.0, 16.22], [0.0, 0.0, 18.45], [2.23, 4.74, 18.45], [0.0, 3.16, 18.45], [2.23, 3.16, 20.69], [0.0, 1.58, 20.69], [2.23, 0.0, 20.69], [0.01, 6.31, 22.91], [2.24, 4.75, 22.9], [4.46, 3.16, 22.89], [2.22, 3.17, 25.09], [4.46, 1.6, 25.12], [2.25, 0.0, 25.17], [0.07, 0.19, 27.44], [2.26, 4.71, 27.44], [4.45, 3.26, 27.28], [0.83, 3.95, 49.89], [4.35, 2.37, 50.38], [3.31, 2.37, 48.63], [2.2, 3.95, 48.6], [1.07, 3.95, 46.98], [4.41, 2.37, 47.0], [3.31, 2.37, 45.39], [2.18, 3.95, 45.39], [1.08, 3.95, 43.78], [4.42, 2.37, 43.78], [3.31, 2.37, 42.17], [2.18, 3.95, 42.17], [1.08, 3.95, 40.56], [4.42, 2.37, 40.56], [3.31, 2.37, 38.95], [2.18, 3.95, 38.95], [1.08, 3.95, 37.34], [4.42, 2.37, 37.34], [3.31, 2.37, 35.73], [2.18, 3.95, 35.73], [1.08, 3.95, 34.13], [4.42, 2.37, 34.13], [3.3, 2.36, 32.53], [2.18, 3.95, 32.52], [1.02, 3.93, 30.94], [4.42, 2.35, 30.93], [3.33, 2.38, 29.35], [2.22, 3.94, 29.45], [0.83, 0.79, 49.89], [4.35, 5.52, 50.38], [3.31, 5.52, 48.63], [2.2, 0.79, 48.6], [1.07, 0.79, 46.98], [4.41, 5.52, 47.0], [3.31, 5.52, 45.39], [2.18, 0.79, 45.39], [1.08, 0.79, 43.78], [4.42, 5.52, 43.78], [3.31, 5.52, 42.17], [2.18, 0.79, 42.17], [1.08, 0.79, 40.56], [4.42, 5.52, 40.56], [3.31, 5.52, 38.95], [2.18, 0.79, 38.95], [1.08, 0.79, 37.34], [4.42, 5.52, 37.34], [3.31, 5.52, 35.73], [2.18, 0.79, 35.73], [1.07, 0.78, 34.13], [4.42, 5.52, 34.12], [3.32, 5.53, 32.51], [2.19, 0.78, 32.53], [1.1, 0.8, 30.93], [4.44, 5.54, 30.88], [3.18, 5.53, 29.43], [2.16, 0.82, 29.24]], "relaxed_positions_A": [[2.23, 3.2, 7.28], [4.46, 1.51, 7.47], [2.23, 0.06, 7.22], [0.0, 6.31, 9.53], [2.23, 4.71, 9.52], [4.46, 3.17, 9.51], [2.23, 3.16, 11.76], [0.0, 1.58, 11.76], [2.23, 0.0, 11.76], [0.0, 0.0, 13.99], [2.23, 4.74, 13.99], [0.0, 3.16, 13.99], [2.23, 3.16, 16.22], [0.0, 1.58, 16.22], [2.23, 0.0, 16.22], [0.0, 0.0, 18.45], [2.23, 4.74, 18.45], [0.0, 3.16, 18.45], [2.23, 3.16, 20.69], [0.0, 1.58, 20.69], [2.23, 0.0, 20.69], [0.02, 6.3, 22.92], [2.25, 4.72, 22.91], [4.47, 3.14, 22.9], [2.24, 3.11, 25.1], [4.48, 1.54, 25.14], [2.28, -0.05, 25.18], [0.14, 0.12, 27.47], [2.26, 4.66, 27.41], [4.46, 3.21, 27.29], [0.78, 4.0, 49.92], [4.3, 2.42, 50.41], [3.26, 2.42, 48.66], [2.16, 4.0, 48.63], [1.03, 4.0, 47.01], [4.37, 2.42, 47.03], [3.26, 2.42, 45.42], [2.14, 4.0, 45.42], [1.03, 4.0, 43.81], [4.37, 2.42, 43.81], [3.26, 2.42, 42.2], [2.14, 4.0, 42.2], [1.03, 4.0, 40.59], [4.37, 2.42, 40.59], [3.26, 2.42, 38.98], [2.14, 4.0, 38.98], [1.03, 4.0, 37.37], [4.37, 2.42, 37.37], [3.26, 2.42, 35.76], [2.14, 4.0, 35.76], [1.03, 4.0, 34.15], [4.37, 2.42, 34.15], [3.25, 2.42, 32.56], [2.14, 4.01, 32.55], [0.98, 3.99, 30.96], [4.37, 2.4, 30.97], [3.31, 2.44, 29.36], [2.18, 3.98, 29.46], [0.78, 0.84, 49.92], [4.3, 5.58, 50.41], [3.26, 5.58, 48.66], [2.16, 0.84, 48.63], [1.03, 0.84, 47.01], [4.37, 5.58, 47.03], [3.26, 5.58, 45.42], [2.14, 0.84, 45.42], [1.03, 0.84, 43.81], [4.37, 5.58, 43.81], [3.26, 5.58, 42.2], [2.14, 0.84, 42.2], [1.03, 0.84, 40.59], [4.37, 5.58, 40.59], [3.26, 5.58, 38.98], [2.14, 0.84, 38.98], [1.03, 0.84, 37.37], [4.37, 5.58, 37.37], [3.26, 5.58, 35.76], [2.14, 0.84, 35.76], [1.03, 0.84, 34.16], [4.37, 5.58, 34.14], [3.27, 5.58, 32.52], [2.14, 0.84, 32.56], [1.04, 0.86, 30.96], [4.38, 5.58, 30.87], [3.13, 5.58, 29.38], [2.11, 0.89, 29.31]], "largest_force_eV_per_A": 0.038}, "run_times": ["structure search with the learned potential PET-MAD and D3 (86 atoms): 185 s on 16 vCPUs (AMD EPYC).", "r²SCAN+rVV10 potentials and edges of a bulk crystal in our DFT code, 2 runs (2 to 3 atoms): 6 s each on 16 vCPUs (AMD EPYC, Intel Xeon).", "HSE06 band edges of a bulk crystal in our DFT code (3 atoms): 18 s on 16 vCPUs (AMD EPYC).", "HSE06 band edges of a bulk crystal in our DFT code (2 atoms): 7 s on 16 vCPUs (Intel Xeon).", "r²SCAN+rVV10 relaxation of a slab in our DFT code, 3 runs (30 to 86 atoms): 73 to 289 s each on 16 vCPUs (Intel Xeon).", "r²SCAN+rVV10 single point of a slab in our DFT code, 3 runs (30 to 86 atoms): 32 to 137 s each on 16 vCPUs (Intel Xeon)."]}